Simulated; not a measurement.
{"title": "Diffusion of Ga through Ta₂N, as an interstitial", "series": ["Ga in conducting nitrides, between the sites", "Guests in Ta₂N, between the sites"], "method": "Plane-wave PAW DFT in our DFT code, in a neutral periodic cell of the ideal crystal, of fixed size, at 0 K, with no zero-point energy or spin–orbit coupling. The learned potential PET-OMat-S 1.0 proposed starting structures, and gives none of the values. r²SCAN relaxed them with quicker settings: a 2×2×2 k-mesh, a smearing of 0.2 eV, coarser grids, larger cores for a host's late metals, and plane waves that fade out around 390 eV. r²SCAN's energies are single points at those structures, on a 6×6×6 mesh (interpolated from a coarser one) with that cutoff at 510 eV and a search for lower electronic and magnetic states, and are extrapolated from a smearing of 0.1 eV to none. PBEsol, RPBE and optB86b-vdW gave single points on the coarse mesh, with spin only where r²SCAN has moments and with those structures stretched to each one's own lattice, and take r²SCAN's correction for the mesh. Tantalum has 13 valence electrons.", "search": "The potential found 25 forms and tried 77 paths between them. r²SCAN then made 25 relaxations, screened the saddles that could matter by single points, and made 11 climbing-image elastic bands, from bent starts. No saddle's vibrations were calculated. The search lets the guest push out a host atom that stays near, but adds no other defect to the ideal crystal. This is diffusion through the perfect lattice, while in a real film grain boundaries are often much faster.", "definitions": "The migration barrier is the highest saddle of the lowest path found on which the guest can travel without end, over the defect's lowest form. The highest saddle over the guest's own element is the solution energy plus the barrier. The guest comes from orthorhombic (α) Ga. A relaxation volume is by how much the defect would swell the crystal at a fixed shape (which the bulk modulus also assumes), and directions are on the conventional cell's three axes.", "known_errors": "Interstitials' barriers in compounds haven't been checked against measurements. In tests, a final mesh 1.6 times as dense moved 9 barriers by 0.01 eV on average (0.4% of their size, and 0.03 eV at most), and 21 vacancies' formation energies by 0.03 eV on average (1.4% of their size, and 0.13 eV at most). Cells of twice the size moved 14 barriers by 0.09 eV on average (3.0% of their size, and 0.39 eV at most), and 12 vacancies' formation energies by 0.07 eV on average (2.3% of their size, and 0.29 eV at most). VASP in our DFT code's place moved 7 barriers by 0.01 eV on average (0.3% of their size, and 0.02 eV at most), and 4 vacancies' formation energies by 0.01 eV on average (0.3% of their size, and 0.02 eV at most). The search can miss a lower path or form. Of 53 routes that a test searched again, twice as hard and with other potentials, 4 ended with a saddle or a resting form over 0.1 eV lower, and 2 with one that much higher, by up to 23% of the barrier. ", "host": {"name": "Ta₂N", "structure": "ε-Fe₂N type, a hexagonal metal with half its octahedral holes filled", "space_group": "P-31m (162)", "r²SCAN lattice constants, Å": [5.29, 5.29, 4.931], "r²SCAN bulk modulus, GPa": 298, "supercell": "108 sites, at least 11.67 Å from their images", "formation energy, eV per atom": {"r²SCAN": -1.03, "PBEsol": -1.06, "RPBE": -0.78, "optB86b-vdW": -1.03}, "r²SCAN mean Bader charges, e": {"Ta": 0.93, "N": -1.86}, "r²SCAN chemical potentials, in eV from the pure elements'": {"Ta-rich": {"Ta": 0.0, "N": -3.09}, "N-rich": {"Ta": -1.54, "N": 0.0}}}, "values": {"migration barrier, eV": {"r²SCAN": 1.75, "PBEsol": 1.62, "RPBE": 1.57, "optB86b-vdW": 1.55}, "solution energy, eV": {"r²SCAN": 5.45, "PBEsol": 5.45, "RPBE": 5.5, "optB86b-vdW": 5.36}, "highest saddle over the guest's own element, eV": {"r²SCAN": 7.21, "PBEsol": 7.07, "RPBE": 7.07, "optB86b-vdW": 6.91}, "directions": "That barrier is for travel within the (0 0 1) plane or any equivalent.", "migration barrier in all three dimensions, eV": {"r²SCAN": 3.04, "PBEsol": 3.09, "RPBE": 2.75, "optB86b-vdW": 3.0}, "with the guest never resting on a host atom's site": {"lowest such form over the lowest of all, eV": {"r²SCAN": 0.35, "PBEsol": 0.23, "RPBE": 0.26, "optB86b-vdW": 0.25}, "migration barrier from that form, eV": {"r²SCAN": 1.41, "PBEsol": 1.38, "RPBE": 1.31, "optB86b-vdW": 1.3}}, "agreement": "r²SCAN, PBEsol, RPBE and optB86b-vdW put the migration barrier from 1.55 to 1.75 eV, a spread of 11% of r²SCAN's value."}, "rates": {"about": "Each is log₁₀ of a rate in s⁻¹, as ν exp(−E/kT) with that functional's energy. ν is 3.2 THz, the frequency in a sine-shaped well of the limiting hop's r²SCAN height, length and mass. That leaves out the entropy and the number of equivalent hops, which can add two or more decades, and an error of 0.1 eV is 0.75 decades at 400 °C.", "one interstitial's passages over the highest saddle": {"100 °C": {"r²SCAN": -11.2, "PBEsol": -9.3, "RPBE": -8.8, "optB86b-vdW": -8.5}, "400 °C": {"r²SCAN": -0.6, "PBEsol": 0.4, "RPBE": 0.7, "optB86b-vdW": 0.9}, "800 °C": {"r²SCAN": 4.3, "PBEsol": 4.9, "RPBE": 5.1, "optB86b-vdW": 5.2}}}, "the lowest form, in r²SCAN": {"form": "The guest is on a site of N, 0.22 Å from its centre. An atom of N (2.7 Å from the guest) lies off the sites, 2.16 Å from an atom of Ta.", "guest's nearest atoms' distances, Å": {"Ta": [2.36, 2.36, 2.36, 2.43, 2.43, 2.43], "N": [2.68]}, "guest's Bader charge, e": -1.17, "guest's Bader volume, Å³": 15.4, "guest's moment, μB": 0.0, "relaxation volume, Å³": 18.3, "atoms around the guest (x y z from it, Å)": "Ta -1.17 -1.64 -1.23; Ta 2.01 -0.18 -1.23; Ta -0.84 1.83 -1.23; Ta 1.04 -1.56 1.54; Ta -1.88 -0.11 1.54; Ta 0.84 1.68 1.54; N 0.00 0.00 2.68; N 2.70 -1.58 0.23; N -2.72 -1.55 0.23; N 0.02 3.13 0.23"}, "the highest saddle, in r²SCAN": {"on a hop in which": "the guest moves 3.06 Å", "guest's nearest atoms' distances, Å": {"Ta": [2.25, 2.25, 2.62, 2.62, 2.62, 2.62], "N": [2.75, 2.75]}, "guest's Bader charge, e": -0.72, "guest's Bader volume, Å³": 14.2, "guest's moment, μB": 0.0, "relaxation volume, Å³": 16.3, "atoms around the guest (x y z from it, Å)": "Ta 0.70 -1.21 1.76; Ta -0.70 1.21 -1.76; Ta -2.17 0.79 1.23; Ta 0.40 2.28 1.23; Ta -0.40 -2.28 -1.23; Ta 2.17 -0.79 -1.23; N -1.37 2.38 -0.01; N 1.37 -2.38 0.01; N 1.31 0.81 -2.56; N -1.35 -0.73 -2.56; N -1.31 -0.81 2.56; N 1.35 0.73 2.56; Ta -3.04 -0.74 -1.24; Ta 2.16 2.26 -1.24; Ta -2.16 -2.26 1.24; Ta 3.04 0.73 1.24"}, "path": {"about": "Energies here are r²SCAN's with the quicker settings, over form A, which is the lowest with the final ones. These hops can be repeated without end, and each round advances the guest by 2.65 Å along [0 1 0] on average.", "forms": {"A": {"energy, eV": 0.0, "form": "The guest is on a site of N, 0.22 Å from its centre. An atom of N (2.7 Å from the guest) lies off the sites, 2.16 Å from an atom of Ta."}, "B": {"energy, eV": 0.41, "form": "The guest lies off the sites, 2.14 Å from the nearest."}}, "hops": [{"from": "B", "to": "B", "in which": "the guest moves 3.06 Å", "top, eV": 1.76}]}, "run_times": ["r²SCAN relaxation of the perfect supercell, in our DFT code (108 atoms): 62 s on 16 vCPUs (AMD EPYC).", "r²SCAN single points at the full cutoff, on the fine mesh with a search for lower electronic states, and on the coarse mesh, in our DFT code (108 atoms): 356 s on 32 vCPUs (AMD EPYC).", "single points in PBEsol, RPBE, optB86b-vdW, in our DFT code (108 atoms): 112 s on 8 vCPUs (AMD EPYC).", "relaxations of a reference crystal or molecule in each functional, in our DFT code, 8 runs (1 to 9 atoms): 5 to 79 s each on 8 vCPUs (AMD EPYC).", "a search for forms and paths with the learned potential PET-OMat-S 1.0, which only proposes structures, 2 runs (109 atoms): 1,204 to 1,953 s each on 8 vCPUs (AMD EPYC).", "a stretch of the search for the lowest path, which is many r²SCAN relaxations and elastic bands, in our DFT code (109 atoms): 251 s on one H100.", "r²SCAN single points at the full cutoff, on the fine mesh with a search for lower electronic states, and on the coarse mesh, in our DFT code, 5 runs (109 atoms): 34 to 42 s each on one H100.", "single points in PBEsol, RPBE, optB86b-vdW, in our DFT code (109 atoms): 33 s on one H100."]}